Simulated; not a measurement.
{"property": "wetting of a surface by a metal: the energies of its first pseudomorphic layers", "metal": "V", "substrate": "Ti(0001)", "series": ["Whole layers on Ti(0001), by the metal", "Whole layers of V, by the substrate"], "slab": "The slab was cut from the bulk crystal, and its lowest 2 atoms are held. Its cell has 8 atoms.", "method": "Plane-wave PAW DFT, with a dipole correction, a 16×16 k-mesh and 0.15 eV of Gaussian smearing, from which the energies are extrapolated to none. r²SCAN+rVV10 (cutoff 450 eV) chose the structures. PBEsol (420 eV), rev-vdW-DF2 (420 eV) and RPBE (420 eV) relaxed those again wherever they give a value, with no wider search. Each of these has its own lattice constant, with r²SCAN+rVV10's c/a. In the DFT code each final energy had a search for lower electronic states with collinear spins, which doesn't try every magnetic order. There is no spin–orbit, zero-point or thermal term, and no vibrations were calculated. The free atom is in each method's lowest state, which needn't be the real atom's.", "search": "Each layer has one atom in the face's smallest cell. It was relaxed from each deep hollow of the best stack so far. Each method then relaxed the best again from a shifted start with no symmetry, while the other places may be saddles. The buried layer began as the first, with its atom and the substrate's top one swapped. The face's smallest cell allows nothing with a longer period, such as a slightly denser or looser layer, a dislocation, a ripple, or an alloy or antiferromagnetic order within a layer, any of which could lie lower. The clean face is unreconstructed too, which favours wetting where the real one reconstructs.", "definitions": "A layer's energy is the best stack's with it less the best without it, for each atom, over the unstrained bulk metal. If the first is negative, a whole layer is lower than large islands on this bare surface, so the metal wets it in equilibrium. If it's positive, this pseudomorphic layer alone doesn't wet.", "known_errors": "This method missed our own mark against measurements. In r²SCAN+rVV10 the first layer's sign gave the observed growth in 29 of 35 pairs, and wrongly said 'wets' in 1 and 'does not wet' in 5, while guessing that metals alone are wetted gets 29. Most of the latter misses are cobalt's. Real growth needn't be in equilibrium, and no nitride or carbide was among those pairs. On twelve of their own faces, metals' layers, which should be zero, were within 0.04 eV of it (about 1% of their cohesive energies). The smallest cell can hold a layer that isn't stable. Growing a stack layer by layer can miss a lower one. ", "doubts": ["Some of these results are doubtful; see the notes after them."], "layers'_energies_over_the_bulk_metal_eV": {"layer 1": {"r²SCAN+rVV10": 0.33, "PBEsol": 0.6, "rev-vdW-DF2": 0.56, "RPBE": 0.44}, "layer 2": {"r²SCAN+rVV10": 0.14, "PBEsol": -0.1, "rev-vdW-DF2": -0.08, "RPBE": 0.06}, "layer 3": {"r²SCAN+rVV10": 0.24, "PBEsol": 0.32, "rev-vdW-DF2": 0.31, "RPBE": 0.25}}, "agreement_on_the_sign": {"layer 1": "all 4 methods agree", "layer 2": "the methods disagree", "layer 3": "all 4 methods agree"}, "first_layer's_change_of_the_surface_energy_J_per_m2": {"r²SCAN+rVV10": 0.72, "PBEsol": 1.32, "rev-vdW-DF2": 1.21, "RPBE": 0.93}, "first_layer's_binding_against_free_atoms_eV": {"r²SCAN+rVV10": 4.58, "PBEsol": 5.38, "rev-vdW-DF2": 5.01, "RPBE": 4.39}, "first_layer_buried_under_the_substrate's_top_layer_over_lying_on_it_eV": {"r²SCAN+rVV10": -0.01, "PBEsol": -0.31, "rev-vdW-DF2": -0.28, "RPBE": -0.07}, "free_atom's_unpaired_electrons": {"r²SCAN+rVV10": 5.0, "PBEsol": 5.0, "rev-vdW-DF2": 5.0, "RPBE": 5.0}, "bulk_metal_cohesive_energy_eV": {"r²SCAN+rVV10": 4.91, "PBEsol": 5.97, "rev-vdW-DF2": 5.56, "RPBE": 4.83}, "in_r²SCAN+rVV10": {"surface_cell_ang": [[2.928, 0.0], [1.464, 2.536]], "bulk_metal": "bcc, with a = 2.975 Å", "principal_strains_of_the_layers_percent": {"against its own bcc (110)": [20.5, -1.6], "against fcc (111) at the same volume per atom": [10.5, 10.5]}, "clean_slab": {"work_function_eV": 4.09}, "with 1 layer": {"neighbours_beneath_from_the_first_layer_up": ["3 Ti at 2.61 Å, and straight above Ti at a depth of 4.44 Å"], "top_layer's_other_places_over_this_one_eV": {"3 Ti at 2.62 Å": 0.04}, "Hirshfeld_moments_from_the_first_layer_up_muB": [2.48], "top_layer's_d_band_centre_within_-10_to_8_eV_of_the_Fermi_level_eV": 0.86, "work_function_eV": 3.59, "atoms_ang": ["Ti 0.000 0.000 2.000", "Ti 2.928 1.690 4.313", "Ti 0.000 -0.002 6.685", "Ti 2.928 1.687 8.988", "Ti 0.000 -0.004 11.300", "Ti 2.928 1.685 13.637", "Ti 0.000 -0.006 15.899", "Ti 2.928 1.684 18.353", "V 4.392 2.530 20.338"]}, "with 2 layers": {"neighbours_beneath_from_the_first_layer_up": ["2 Ti at 2.63 Å", "2 V at 2.33 Å"], "Hirshfeld_moments_from_the_first_layer_up_muB": [-0.82, 2.2], "top_layer's_d_band_centre_within_-10_to_8_eV_of_the_Fermi_level_eV": 0.77, "work_function_eV": 3.73, "atoms_ang": ["Ti 0.000 0.000 2.000", "Ti 2.928 1.690 4.313", "Ti 0.000 0.000 6.681", "Ti 2.928 1.690 8.987", "Ti 0.000 0.001 11.299", "Ti 2.928 1.691 13.614", "Ti 0.000 -0.008 15.937", "Ti 2.928 1.698 18.230", "V 4.392 1.942 20.408", "V 7.320 4.524 22.226"]}, "with 3 layers": {"neighbours_beneath_from_the_first_layer_up": ["2 Ti at 2.59 Å", "2 V at 2.44 Å", "2 V at 2.38 Å, and straight above V at a depth of 3.83 Å"], "Hirshfeld_moments_from_the_first_layer_up_muB": [-0.89, 0.79, -2.31], "top_layer's_d_band_centre_within_-10_to_8_eV_of_the_Fermi_level_eV": 0.75, "work_function_eV": 3.67, "atoms_ang": ["Ti 0.000 0.000 2.000", "Ti 2.928 1.690 4.313", "Ti 0.000 0.002 6.680", "Ti 2.928 1.694 8.986", "Ti 0.000 0.005 11.296", "Ti 2.928 1.694 13.619", "Ti 0.000 0.004 15.918", "Ti 2.928 1.724 18.263", "V 4.392 2.053 20.368", "V 7.320 4.607 22.321", "V 8.784 4.619 24.195"]}, "with the buried layer": {"top_atoms_ang": ["Ti 2.928 1.699 13.609", "Ti 0.000 0.010 15.939", "V 2.928 1.702 18.051", "Ti 4.392 2.549 20.042"]}}, "notes_on_the_results": {"doubts": ["The program questioned the state or energy of the free atom in PBEsol (fractionally_occupied_shell) and the free atom in rev-vdW-DF2 (fractionally_occupied_shell).", "The clean slab is magnetic in r²SCAN+rVV10, PBEsol, rev-vdW-DF2 and RPBE, which may be an artefact, and the energies there include whatever of that magnetism the metal quenches.", "With the stack of 1, a layer moved from r²SCAN+rVV10's structure by 0.6 Å in PBEsol, 0.6 Å in rev-vdW-DF2 and 0.5 Å in RPBE, so that energy is of another structure, which also affects any that is counted from it.", "With the stack of 2, a layer moved from r²SCAN+rVV10's structure by 0.4 Å in PBEsol and 0.4 Å in rev-vdW-DF2, so that energy is of another structure, which also affects any that is counted from it.", "With the buried layer, a layer moved from r²SCAN+rVV10's structure by 0.9 Å in PBEsol and 0.9 Å in rev-vdW-DF2, so that energy is of another structure, which also affects any that is counted from it."]}, "run_times": ["r²SCAN+rVV10 relaxation of a bulk metal in the DFT code, 2 runs (1 to 2 atoms): 10 to 12 s each on 8 vCPUs (AMD EPYC).", "r²SCAN+rVV10 relaxation of a clean slab (8 atoms): 199 s on 16 vCPUs (AMD EPYC).", "r²SCAN+rVV10 relaxation of whole layers, with the search for lower states, in the DFT code, 16 runs (9 to 11 atoms): 374 to 1,159 s each on 8 vCPUs (AMD EPYC).", "r²SCAN+rVV10 relaxation of whole layers from a shifted start, with no symmetry, in the DFT code, 4 runs (9 to 11 atoms): 195 to 364 s each on 8 vCPUs (AMD EPYC).", "PBEsol relaxation of a bulk metal in the DFT code, 2 runs (1 to 2 atoms): 9 to 11 s each on 8 vCPUs (AMD EPYC).", "PBEsol relaxation of a clean slab (8 atoms): 15 s on 16 vCPUs (AMD EPYC).", "PBEsol relaxation of whole layers, with the search for lower states, in the DFT code, 6 runs (9 to 11 atoms): 270 to 703 s each on 8 vCPUs (AMD EPYC).", "PBEsol relaxation of whole layers from a shifted start, with no symmetry, in the DFT code, 4 runs (9 to 11 atoms): 234 to 367 s each on 8 vCPUs (AMD EPYC, Intel Xeon).", "rev-vdW-DF2 relaxation of a bulk metal in the DFT code, 2 runs (1 to 2 atoms): 9 to 11 s each on 8 vCPUs (AMD EPYC).", "rev-vdW-DF2 relaxation of a clean slab (8 atoms): 16 s on 16 vCPUs (AMD EPYC).", "rev-vdW-DF2 relaxation of whole layers, with the search for lower states, in the DFT code, 4 runs (9 to 11 atoms): 492 to 768 s each on 8 vCPUs (AMD EPYC).", "rev-vdW-DF2 relaxation of whole layers from a shifted start, with no symmetry, in the DFT code, 4 runs (9 to 11 atoms): 198 to 536 s each on 8 vCPUs (AMD EPYC, Intel Xeon).", "RPBE relaxation of a bulk metal in the DFT code, 2 runs (1 to 2 atoms): 9 to 10 s each on 8 vCPUs (AMD EPYC).", "RPBE relaxation of a clean slab (8 atoms): 10 s on 16 vCPUs (AMD EPYC).", "RPBE relaxation of whole layers, with the search for lower states, in the DFT code, 4 runs (9 to 11 atoms): 286 to 413 s each on 8 vCPUs (AMD EPYC).", "RPBE relaxation of whole layers from a shifted start, with no symmetry, in the DFT code, 4 runs (9 to 11 atoms): 151 to 264 s each on 8 vCPUs (AMD EPYC).", "r²SCAN+rVV10 single point of a clean slab, with the search for lower states, in the DFT code (8 atoms): 87 s on 16 vCPUs (AMD EPYC).", "r²SCAN+rVV10 states of a free atom in the DFT code (1 atoms): 68 s on 8 vCPUs (AMD EPYC).", "PBEsol single point of a clean slab, with the search for lower states, in the DFT code (8 atoms): 73 s on 16 vCPUs (AMD EPYC).", "PBEsol states of a free atom in the DFT code (1 atoms): 22 s on 8 vCPUs (AMD EPYC).", "rev-vdW-DF2 single point of a clean slab, with the search for lower states, in the DFT code (8 atoms): 48 s on 16 vCPUs (AMD EPYC).", "rev-vdW-DF2 states of a free atom in the DFT code (1 atoms): 48 s on 8 vCPUs (AMD EPYC).", "RPBE single point of a clean slab, with the search for lower states, in the DFT code (8 atoms): 84 s on 16 vCPUs (AMD EPYC).", "RPBE states of a free atom in the DFT code (1 atoms): 31 s on 8 vCPUs (AMD EPYC)."]}